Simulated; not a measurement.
{"formula": "Rh2O2F3", "space_group": "C2/c", "property": "orbital make-up of the electronic states", "method": {"name": "r²SCAN, with Löwdin's projections of the states", "program": "our DFT code", "known_error": "In our tests on 61 crystals, our DFT code and VASP agreed within 0.05 eV on a centre and 1 point on a share nine times in ten, but another choice of orbitals often changes a share by 10 to 60% of itself, and typically moves a centre by 0.1 eV, or by 0.3 for an early metal's d and 0.7 for a metal's p."}, "notes": ["Our DFT code projects the states on free atoms' orbitals, made orthogonal by Löwdin's method, and our own script averages over energy, so counts and shares are approximate.", "A shell's centre is the mean energy of the middle 80% of its filled states, over all its element's atoms, and its marks are the means around their 10% and 90% points. Its count includes its share of the bonds, so a formally empty shell has one too.", "What a shell has below the lowest energy that is counted, as in the 2s bands of N, O and F, is left out, so its count can be short.", "Energies are from the Fermi level, and states are counted down to −12 eV. A shell may have gaps between its marks, so its centre is a mean and needn't be a level. Weight in a distant band can pull a mark far out, and the centre too.", "Densities of states are of both spins, and are converged to about 5%, except beside narrow peaks and in dips. Those at the Fermi level are averaged over about 0.1 eV, so beside a steep edge they take in its tail.", "The rest of the states lies in shells that aren't named, such as most elements' outer s, or in no orbital, as between the atoms. Most metals' empty p shells aren't projected on, so their neighbours' counts and shares take in part of that weight.", "The remaining notes are on the crystal's structure and ground state.", "Without a U, r²SCAN can turn an insulating oxide or halide with moments into a metal.", "r²SCAN can give a metal moments that are too large, or that the real one lacks, and can choose the wrong order."], "caution": "The crystal's structure or ground state is in some doubt; see the notes after the results.", "values": {"filled_shells": {"Rh 4d": {"electrons_per_atom": 7.0, "centre_eV": -3.25, "lower_mark_eV": -7.4, "upper_mark_eV": -0.8}, "O 2p": {"electrons_per_atom": 4.7, "centre_eV": -5.04, "lower_mark_eV": -7.6, "upper_mark_eV": -1.3}, "F 2p": {"electrons_per_atom": 5.5, "centre_eV": -5.05, "lower_mark_eV": -7.2, "upper_mark_eV": -2.7}}, "states_at_the_fermi_level_per_eV_per_atom": 0.25, "mean_states_per_eV_per_atom_in_ranges_from_the_fermi_level": {"−1.5 to 0 eV": 0.61, "−0.3 to 0 eV": 0.38, "0 to 0.3 eV": 0.32, "0 to 1.5 eV": 0.25}, "shares_at_the_fermi_level_percent": {"Rh 4d": 56, "O 2p": 34, "F 2p": 8, "the rest": 2}, "states_at_the_fermi_level_per_eV_per_atom_of_its_element": {"Rh 4d": 0.49, "O 2p": 0.3, "F 2p": 0.047}}, "structure": {"cell": {"a": 12.363, "b": 4.679, "c": 5.409, "beta": 100.94}, "sites": [["Rh", "8f", 0.1516, 0.2404, 0.2911], ["O", "8f", 0.2018, 0.092, 0.632], ["F", "4e", 0, 0.0676, 0.25], ["F", "8f", 0.0978, 0.4167, 0.951]], "relaxed_in": "r²SCAN", "starting_structure": "a guess, made by putting other elements into another crystal's structure, and relaxing or resizing it with learned potentials"}, "ground_state": {"method": "r²SCAN", "program": "our DFT code", "energy_above_hull_meV_per_atom": 0, "magnetic_order": "antiferromagnetic", "kind_of_order_is_decided_in_this_method": false}, "notes_on_the_results": {"notes": ["Within 1.5 eV of the Fermi level the density of states, per eV and atom and averaged over about 0.1 eV, is highest (1.07) at −1.35 eV. It stays above half of that from −2.08 to −0.98 eV, which reaches beyond those 1.5 eV. Within 1.5 eV of the Fermi level it is lowest (0.014) at +0.75 eV.", "The remaining notes are on the crystal's structure and ground state.", "The magnetic order is undecided, since the lowest states are too close to rank with confidence."]}, "run_times": {"this_property": ["Our DFT code, r²SCAN single point with density of states (28 atoms, 168 k-points, 1,092-point k-mesh for the density of states, spin-polarised): 3.6 min on 16 vCPUs (AMD EPYC)."]}}